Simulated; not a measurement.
{"property": "local vibrational modes of a defect", "host": "4H-SiC", "formula": "SiC", "defect": "F on a site of C paired with Ge on a site of Si", "symbol": "F_C–Ge_Si", "charge": "-1", "space_group_of_the_host": "P6_3mc", "series": ["Local modes of F on a site of C paired with another defect, in 4H-SiC", "Local modes of F_C–Ge_Si in 4H-SiC, by charge", "Local modes of F_C–Ge_Si(-1) across hosts"], "method": "Every value is calculated by DFT, and not measured, in the plane-wave PAW program VASP 6.6.1, and is in the meta-GGA r²SCAN unless it's under another method's name. The cell has 96 sites, on the lattice of r²SCAN in our DFT code, with one mean-value k-point, a cutoff of 500 eV and the PAW files C_GW_new, F_GW_new, Ge_d and Si. Its charge has a uniform background, and its forces no correction for that. Each run began with a rough one in PBEsol, from neutral atoms, whose mismatch in charge can set off a BRMIX warning there. The form and spin that it starts from were the lowest at this charge in HSE06, in a search of many sites, shapes and spins in our DFT code, on an earlier build, in which this charge is stable for some Fermi levels. That leaves out states whose carrier spreads into the host's bands. Such a search misses a lower form in about 4% of cases. r²SCAN relaxed that start, and moved the light atom (F#1) by ±0.02 Å along three axes. The other force constants began as the perfect supercell's in r²SCAN, with guessed springs for new bonds. Those that a local mode needs were then calculated, by further moves along it, until at least 95% of it lay along calculated moves. That analysis is by our own code. To compare methods, the screened hybrid HSE06 and the GGAs PBEsol and RPBE were each set to relax the defect in that cell, and to move one light atom there along its stiffest axis. All keep that one lattice. Each method's own would change its values. There is no dispersion term, spin–orbit coupling, temperature or zero-point expansion of the lattice.", "lab_check": "For modes of heavier atoms, r²SCAN passed a check against 45 measured lines in semiconductors, with none in an oxide. It found no mode for one. Its harmonic values of the rest were 2.0% off on average and 9% at worst, and its changes between defects in one host were 8% off, with the right sign in 269 of the 270 that were over 3%. HSE06 was about 2% off, and PBEsol and RPBE 3 to 4% too low. Over both H and heavier atoms, 45 isotope shifts were 4.6% off. Most of the measured lines were read in abstracts, reviews and tables, and no mode in a gap of the host's bands was among them.", "known_error": "In 95 defects in oxides, nitrides and other crystals with wide gaps, a cell of about twice this size changed local modes by 0.5% on average and 2.6% at most, but for one that relaxed otherwise. A 2×2×2 k-mesh changed those of about 120 defects by 0.2% on average and 3% at most. Harder PAW files at 950 eV changed 115 defects' modes by 0.5% on average and 7% at most. Moving every atom changed three defects' by at most 0.2%. A mode near a band's edge can count as local in one cell and not in another, and one can be missed if it's weakly localised, above all in a gap, or if it lies mostly on a displaced neighbour. Under 1,000 cm⁻¹ HSE06's values, which come from its forces, are now and then rough. ", "definitions": "A local mode here lies outside the perfect crystal's phonon bands (over 1% above their top, or in a gap and 2.5% clear of them), and has at least 30% of its kinetic energy on the light atoms and their neighbours. The defect's other atoms may have modes of their own, which are given apart, and only where they were calculated and lie over 2% above the bands. The point group is that of the atoms within about 3 Å of the defect, to 0.05 Å. Modes that it makes degenerate are given as one, at their mean, since the cell's shape and its k-points can split them, and can lower the point group too. Wavenumbers are harmonic unless they're called anharmonic, and are for each element's commonest isotope. Whether a mode shows in infrared absorption or Raman scattering isn't calculated. A light atom's force constants and own wavenumbers are with every other atom held, along its three principal axes, and aren't lines of a spectrum. Its quartiles are those of the wavenumbers among which its kinetic energy along that axis is shared once all atoms move. Inside the host's bands these are rough, since they rest mostly on the perfect crystal's force constants, and are no sharp lines. A small v is a vacancy.", "structure_in_r²SCAN": {"shape": "One F lies 0.77 Å from a 4-fold site of C, with 1 Si at 1.63 Å. One Ge lies on a 4-fold site of Si, with 3 C at 1.95 to 2.06 Å and 1 F at 2.47 Å. Those two atoms are 2.47 Å apart. Of the host's other atoms, these have drawn together: Si–Si from 3.08 to 2.50 Å, Si–Si from 3.08 to 2.52 Å and Si–Si from 3.08 to 2.51 Å.", "point_group": "C1", "atoms_Å": {"F#1": "0.000 0.000 0.000", "Si#2": "-0.152 1.359 0.889", "Si#3": "-0.183 -0.695 -2.334", "Ge#4": "-1.525 -1.709 0.924"}, "largest_force_left_eV/Å": 0.01}, "electrons_in_r²SCAN": {"net_spin_μB": 0, "least_gap_within_one_spin_at_the_k_point_eV": 1.02, "energies_of_other_net_spins_above_it_unrelaxed_eV": {"2 μB": 0.99}}, "top_of_the_host's_phonon_bands_in_r²SCAN": "956 cm⁻¹, from the force constants of a perfect cell of 160 sites. Those lack the long-range field of the longest longitudinal optical waves, which may lie higher, or in a gap. Without that field a gap among the optical bands can also close, and a mode in it then isn't listed.", "local_modes": "In r²SCAN none was found about F#1, whose motion is shared among the host's own modes, or only weakly localised.", "light_atoms_in_r²SCAN": [{"atom": "F#1", "neighbours_Å": {"Si#2": 1.631}, "principal_axes": [{"axis": "0.00 0.89 0.45", "force_constant_eV/Å²": 24.4, "own_wavenumber_cm⁻¹": 591, "quartiles_cm⁻¹": [330, 710, 740]}, {"axis": "0.21 0.44 -0.87", "force_constant_eV/Å²": 7.23, "own_wavenumber_cm⁻¹": 322, "quartiles_cm⁻¹": [210, 310, 360]}, {"axis": "0.98 -0.09 0.19", "force_constant_eV/Å²": 2.48, "own_wavenumber_cm⁻¹": 189, "quartiles_cm⁻¹": [130, 130, 130]}]}], "own_wavenumber_of_F#1_along_its_stiffest_axis": {"by_method_cm⁻¹": {"r²SCAN": 591, "HSE06": 596, "PBEsol": 534, "RPBE": 539}, "methods'_range_as_%_of_their_mean": 11.0}, "bonds_by_method_Å": {"F#1–Si#2": {"r²SCAN": 1.631, "HSE06": 1.629, "PBEsol": 1.659, "RPBE": 1.662}}, "host_crystal": {"primitive_cell_Å": ["3.0779 0.0000 0.0000", "-1.5390 2.6655 0.0000", "0.0000 0.0000 10.0772"], "supercell_matrices": {"96 sites": [[4, 2, 0], [-2, 2, 0], [1, 2, 1]]}}, "run_times": ["r²SCAN relaxation, force constants and local modes, in VASP, in the small cell (96 atoms): 1,073 s on 16 vCPUs (Intel Xeon).", "HSE06 relaxation and displacements, in VASP, in the small cell (96 atoms): 828 s on 32 vCPUs (Intel Xeon).", "PBEsol relaxation and displacements, in VASP, in the small cell (96 atoms): 250 s on 16 vCPUs (Intel Xeon).", "RPBE relaxation and displacements, in VASP, in the small cell (96 atoms): 180 s on 16 vCPUs (Intel Xeon).", "r²SCAN single point at another spin, in VASP, in the small cell (96 atoms): 97 s on 16 vCPUs (AMD EPYC)."]}